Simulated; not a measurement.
{"reaction": "Ru(EtCp)(dmpd) + C6H5OH → Ru(OC6H5)(dmpd) + EtCpH", "site": "C6H5OH stands for a phenolic hydroxyl. The surface is an oxidised carbon mask, or a resist.", "what": "Exchange. It breaks Ru–C and H–O, and makes Ru–O and H–C.", "abbreviations": {"dmpd": "2,4-dimethylpentadienyl, C7H11", "EtCpH": "1-ethylcyclopentadiene, C7H10", "EtCp": "ethylcyclopentadienyl, C7H9"}, "about": "In area-selective deposition, unwanted growth often starts at a few sites or flaws of the surface that should stay bare. This is one first reaction at such a site, of a precursor, a fragment of one, an inhibitor, a co-reactant or a by-product. The second reactant is a small molecule that stands for one site of a surface, and its other groups only cap the bonds that would go on into the solid. It's free in the gas, so it lacks the solid's stiffness, crowding and neighbouring sites, and a cap that bends round and binds can set a value or a trend. Each molecule is taken as a monomer, though some dimerise, as many of Al's do. The entropies and rates are those of two free molecules, so they don't give a chance of sticking to a surface. The reaction was listed by rule, so the same pair may react faster in another way, and its molecules may never have been made. A complex may be held by a cap, and needn't be the lowest. Formulas show which atoms were joined at the start, and no multiple bonds.", "method": {"program": "PySCF 2.15.1, in Gaussian basis sets with density fitting. Elements beyond Kr have scalar-relativistic core potentials, and lighter ones no relativity.", "search": "The learned potential OrbMol-v2 searched each molecule's shapes, conformers and spins. It sought the path from random guesses with the bonds half made, and by drawing the free molecules together, and followed each saddle down on both sides. Isomers of one complex are taken to interconvert freely.", "structures": "The lowest few forms of each molecule and the lowest path's saddles were relaxed in ωB97X-D3(BJ), in def2-TZVP with def2-SVP on C and H. So were that path's intermediates, and the reactants' complex and the deepest one where the potential binds them by over 34 kJ/mol, in one whole spin. That functional also gave the harmonic vibrations (by finite differences), the dipoles, the Mayer bond orders and the Hirshfeld charges, whose free atoms are spherical, spin-restricted Hartree–Fock ones.", "energies": "Single points on those structures in def2-TZVPD, with no counterpoise correction. ωB97M-V is the main method, and each molecule has the spin that is lowest in it. Open shells are unrestricted, and so is a singlet saddle, pair's complex or molecule with a partly filled d shell, where ωB97X-D3(BJ) finds that lower. Those states were tested for stability only in that functional, from which the others start. The d⁰ molecules of Cr, Ru and Os were tested too, unless a doubt says otherwise, but are taken as open shells only where all four functionals prefer that by 8 kJ/mol or more, since exact exchange favours it. Other singlet molecules are restricted and untested. r²SCAN has no exact exchange, and usually puts barriers too low. Spin–orbit coupling is left out, but for the levels of free O, OH and halogen atoms, which are from separate first-order PBE0 runs in our DFT code.", "thermal_terms": "Ideal gases at 1 bar, of rigid rotors with unscaled harmonic vibrations, each in one conformer. The entropy of modes under about 100 cm⁻¹ is damped by Grimme's formula. All the methods share these terms.", "rates": "Transition-state theory from the free reactants over each saddle, with Eckart's tunnelling. That is in series with their meeting, as hard spheres 5 Å across, and with the products' parting, by detailed balance with such a meeting (or for a single product, with its falling apart at kT/h). They're forward rates, in the limit of high pressure, with any complex in a steady state. An error of 10 kJ/mol changes one eightfold at 300 °C. The shared entropies' error can be tenfold too, and isn't in the spread."}, "known_errors": ["Against measurements on small molecules, ωB97M-V missed three of our five marks. Its reaction enthalpies are off by 7 kJ/mol on average (8%) in 27 cases with no transition metal, which passed, and by 20 (24%) in 14 with one, which missed. Its 16 rates of abstraction are off threefold on average, which passed. Its 12 other rates are off twentyfold, and their changes between like cases by 106%, which missed. The worst are its only two of transition metals: Ti(NMe2)4 with NH3 is ten million times too slow, for no known reason, and Fe(CO)4 with H2, which changes spin, 20,000 times too fast. Its 20 activation energies are off by 7 kJ/mol (42%), which missed. In that order CCSD(T), which lacks that Ti case, is off by 6%, 16%, elevenfold, eightfold and 21%. Four more cases have no calculated rate. Nearly all the rates are of silanes and germanes, and none is of Mo, W, Ru, Rh or Ir, nor of an exchange between centres, a silylation, an addition to an oxo or a transfer of O.", "In 47 random cases with a rate, most of them small, a separate search from other random starts gave one over ten times higher in 1 (2%), by 300,000 times, and over ten times lower in 2.", "DFT refines only the potential's lowest saddle for a stage, unless that fails. ", "No site's model was checked against a measurement on a surface. So a small difference between two sites may be chance."], "molecules": {"Ru(EtCp)(dmpd)": {"spin": "singlet", "reacting_bonds": ["Ru–C 2.18 Å, order 0.47; summed over that group's 5 donor atoms, 2.23"], "charges_e": ["Ru +0.34"], "dipole_D": 1.03, "symmetry_number": 1}, "C6H5OH": {"spin": "singlet", "reacting_bonds": ["H–O 0.96 Å, order 0.96"], "dipole_D": 1.35, "symmetry_number": 1}, "Ru(OC6H5)(dmpd)": {"search": "This form is from a further search, which started from a like molecule's form. It's 8 kJ/mol under the first search's in ωB97M-V, from which the path was sought.", "spin": "singlet", "reacting_bonds": ["Ru–O 2.04 Å, order 0.55"], "charges_e": ["Ru +0.38"], "dipole_D": 3.02, "symmetry_number": 1}, "EtCpH": {"spin": "singlet", "reacting_bonds": ["H–C 1.11 Å, order 0.92"], "dipole_D": 0.76, "symmetry_number": 1}}, "reaction_enthalpy_at_298_K_kJ_mol": {"ωB97M-V": 197.2, "PW6B95-D3(BJ)": 192.4, "PBE0-D3(BJ)": 192.2, "r²SCAN-D4": 174.5, "range": "22.7 kJ/mol, 12% of their mean size", "signs": "agree"}, "of_which_zero_point_kJ_mol": -5.9, "reaction_entropy_at_298_K_J_mol_K": 16.7, "ωB97M-V_reaction_free_energy_at_1_bar_kJ_mol": {"100 °C": 191.4, "200 °C": 190.4, "300 °C": 189.4, "400 °C": 188.6}, "paths": [{"whole_spin": "singlet", "tries": 248, "path": "The lowest found. A lower one may exist.", "stages": [{"saddle_between": "the reactants' complex and the products' complex, by descents on the potential, whose saddle is like this one", "imaginary_mode_cm-1": "1066i", "enthalpy_over_the_free_reactants_at_298_K_kJ_mol": {"ωB97M-V": 151.0, "PW6B95-D3(BJ)": 148.3, "PBE0-D3(BJ)": 141.0, "r²SCAN-D4": 118.2, "range": "32.8 kJ/mol, 23% of their mean size", "signs": "agree"}, "of_which_zero_point_kJ_mol": -10.0, "entropy_at_298_K_J_mol_K": -195.6, "parting": ["Ru–C 2.30 Å, order 0.36; summed over that group's 5 donor atoms, 1.01", "H–O 1.30 Å, order 0.33"], "forming": ["Ru–O 2.16 Å, order 0.33", "H–C 1.29 Å, order 0.58"], "charge_on_the_first_reactants_atoms_e": 0.18, "structure_Å": "Ru 0.00 0.00 0.00; C -0.24 -2.08 0.42; H 0.28 -2.81 -0.21; H -1.27 -2.36 0.63; C 0.57 -1.45 1.41; C 2.01 -1.86 1.65; H 2.04 -2.61 2.45; H 2.64 -1.01 1.94; H 2.43 -2.32 0.74; C 0.08 -0.30 2.12; H 0.78 0.19 2.81; C -1.09 0.44 1.78; C -1.96 0.04 0.71; H -2.60 0.84 0.34; H -2.44 -0.94 0.69; C -1.27 1.80 2.43; H -2.01 1.70 3.24; H -1.66 2.52 1.70; H -0.33 2.19 2.84; C -2.68 0.21 -3.14; H -2.49 -0.68 -3.77; H -3.61 0.68 -3.51; H -2.86 -0.14 -2.11; C -1.52 1.19 -3.20; H -1.76 2.10 -2.61; H -1.36 1.54 -4.23; C -0.22 0.65 -2.68; C 1.00 1.44 -2.54; H 1.24 2.27 -3.21; C 2.00 0.54 -2.00; H 3.04 0.80 -1.79; C 1.42 -0.71 -1.77; H 1.94 -1.60 -1.43; C 0.03 -0.64 -2.21; H -0.65 -1.49 -2.28; O 0.14 2.14 -0.25; H 0.62 2.03 -1.45; C 0.97 2.90 0.52; C 2.13 2.37 1.11; H 2.37 1.32 0.95; C 2.95 3.19 1.89; H 3.85 2.76 2.34; C 2.64 4.53 2.09; H 3.28 5.16 2.70; C 1.49 5.06 1.49; H 1.23 6.11 1.64; C 0.66 4.25 0.71; H -0.24 4.65 0.25"}], "lowest_complexes_found": [{"what": "the reactants' complex", "enthalpy_over_the_free_reactants_at_298_K_kJ_mol": {"ωB97M-V": -40.2, "PW6B95-D3(BJ)": -40.1, "PBE0-D3(BJ)": -38.4, "r²SCAN-D4": -37.7, "range": "2.5 kJ/mol, 6% of their mean size", "signs": "agree"}, "entropy_at_298_K_J_mol_K": -181.1, "parting": ["Ru–C 2.18 Å, order 0.48; summed over that group's 5 donor atoms, 2.25", "H–O 0.98 Å, order 0.89"], "forming": ["Ru–O 3.55 Å, order 0.00", "H–C 2.69 Å, order 0.02"], "charge_on_the_first_reactants_atoms_e": 0.07}]}], "rates": {"°C": [100, 200, 300, 400], "log10_rate_constant_cm3_per_molecule_and_s": {"ωB97M-V": [-37.9, -33.4, -30.5, -28.4], "PW6B95-D3(BJ)": [-37.5, -33.1, -30.2, -28.2], "PBE0-D3(BJ)": [-36.6, -32.3, -29.5, -27.6], "r²SCAN-D4": [-33.6, -29.8, -27.5, -25.8], "range": [4.3, 3.6, 3.0, 2.6]}, "ωB97M-V_log10_chance_per_collision": [-28.4, -23.9, -21.0, -18.9], "ωB97M-V_limited_at_300_°C_by": "a saddle", "ωB97M-V_tunnelling_factor_at_the_highest_saddle": [1.0, 1.0, 1.0, 1.0]}, "doubts": ["Some of these results are doubtful; see the notes after them."], "notes_on_the_results": {"doubts": ["In the product the new group has bent back and binds the metal again (Ru–C 2.26 Å, order 0.20; Ru–C 2.35 Å, order 0.30), which lowers its enthalpy and entropy. A surface may not allow that, unless it's by a neighbouring group of the site itself."]}, "run_times": ["search over shapes, conformers and spins, with the learned potential OrbMol-v2, 2 runs (31 to 35 atoms): 256 to 311 s each on 16 vCPUs (AMD EPYC).", "ωB97X-D3(BJ) relaxations and vibrations, and single points in four functionals, in PySCF, 3 runs (31 to 35 atoms): 3,939 to 14,267 s each on 16 vCPUs (AMD EPYC, Intel Xeon).", "search over shapes, conformers and spins, with the learned potential OrbMol-v2, 2 runs (13 to 17 atoms): 37 to 39 s each on 4 vCPUs (AMD EPYC).", "ωB97X-D3(BJ) relaxations and vibrations, and single points in four functionals, in PySCF, 2 runs (13 to 17 atoms): 454 to 633 s each on 4 vCPUs (AMD EPYC, Intel Xeon).", "search for a reaction's path, with the learned potential OrbMol-v2 (48 atoms): 4,526 s on 16 vCPUs (AMD EPYC).", "ωB97X-D3(BJ) saddle search and vibrations, and single points in four functionals, in PySCF (48 atoms): 13,977 s on 32 vCPUs (Intel Xeon).", "ωB97X-D3(BJ) relaxation of a complex, its vibrations, and single points in four functionals, in PySCF (48 atoms): 13,046 s on 32 vCPUs (AMD EPYC).", "search for a reaction's path, with the learned potential OrbMol-v2 (48 atoms): 2,576 s on 32 vCPUs (Intel Xeon)."]}